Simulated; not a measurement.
{"formula": "Cm2Sb", "space_group": "I4/mmm", "property": "magnetic ground state among collinear orders", "method": {"name": "r²SCAN+rVV10", "program": "dft", "known_error": "On compounds of Ce, Yb and the actinides in our tests, it told rightly whether a magnet has a net moment or is an antiferromagnet in 29 of 41, and gave moments to 30 of 43 that have no magnetic order."}, "notes": ["The moments are spins alone, and a site's is that within a sphere whose radius is about 0.4 of its atom's shortest bond.", "A label such as Cm1 counts that element's sites, in the structure's order.", "The values with spin–orbit coupling rest on a further run, with no atom moved and the spins started along c. All the others leave it out.", "The polarisation is averaged over about 0.1 eV.", "Nearly all the compounds of Cm from which the hull is built are copies of like elements' compounds, so a missing competing phase is likelier than usual."], "caution": "Some of these results are doubtful; see the notes after them.", "values": {"magnetic_order": "ferromagnetic", "kind_of_order_is_decided_in_this_method": true, "net_moment_μB_per_formula_unit": 15.71, "magnetisation_T": 2.09, "site_moments_μB": {"Cm1": 7.31, "Cm2": 7.19, "Sb": -0.11}, "spin_polarisation_at_fermi_level_percent": 18, "with_spin_orbit": {"sizes_of_spin_moments_μB": {"Cm": {"from": 7.01, "to": 7.13}}, "net_spin_moment_μB_per_formula_unit": 15.35}, "without_it_on_the_same_k_points": {"sizes_of_spin_moments_μB": {"Cm": {"from": 7.18, "to": 7.3}}, "net_spin_moment_μB_per_formula_unit": 15.68}, "list_of_orders": [{"order": "parallel spins", "energy_meV_per_magnetic_atom": 0}, {"order": "spins opposed in none of the Cm1–Cm1 pairs at 3.19 Å, all of the Cm1–Cm2 pairs at 3.81 Å and none of the Cm2–Cm2 pairs at 6.14 Å", "energy_meV_per_magnetic_atom": 34}, {"order": "spins opposed in half of the Cm1–Cm1 pairs at 3.19 Å, half of the Cm1–Cm2 pairs at 3.81 Å and none of the Cm2–Cm2 pairs at 6.14 Å", "energy_meV_per_magnetic_atom": 47}, {"order": "spins opposed in all of the Cm1–Cm1 pairs at 3.19 Å, half of the Cm1–Cm2 pairs at 3.81 Å and none of the Cm2–Cm2 pairs at 6.14 Å", "energy_meV_per_magnetic_atom": 67}]}, "structure": {"cell": {"a": 4.515, "c": 17.225}, "sites": [["Cm", "4c", 0, 0.5, 0], ["Cm", "4e", 0, 0, 0.1783], ["Sb", "4e", 0, 0, 0.3625]], "relaxed_in": "r²SCAN+rVV10", "starting_structure": "a guess, made by putting other elements into another crystal's structure, with its cell estimated from like compounds, by learned potentials and a fit to DFT's volumes"}, "ground_state": {"method": "r²SCAN+rVV10", "program": "dft", "energy_above_hull_meV_per_atom": 0}, "notes_on_the_results": {"notes": ["By their coarse meshes of k-points, the list's energies can be several meV off.", "This is the lowest state found from 11 collinear starts. The list's distances and energies, per Cm, are from rougher runs with fewer k-points, on the structure relaxed from parallel spins. With the two compared states relaxed and with the full k-points, the best other state lies 29 meV per Cm higher. The list leaves out further states, from +49 up.", "r²SCAN+rVV10 can choose the wrong magnetic order in a metal."]}}